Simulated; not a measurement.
{"step": "acac* → CH3C(CH)O* + CH3CO*", "abbreviations": {"acac": "acetylacetonate, C5H7O2"}, "face": "RuAl(110)", "method": "r²SCAN+rVV10 single points in two plane-wave PAW programs, our DFT code and VASP 6.6.1 (at 600 eV, mostly on its GW or hard potentials, with real-space projectors and from a rough start in RPBE), on a saddle and the minima on its two sides, as rev-vdW-DF2 made them from a learned potential's path. They share the slab of 64 atoms, the k-mesh and the smearing. Both values are without spin, so that they can be compared. rev-vdW-DF2 found no moment at the saddle, though r²SCAN may have a lower, magnetic state. The minima needn't be the lowest states of the reactants and products, and a star marks what is adsorbed. This tests the programs, and says nothing of the functional's own error.", "bonded": {"before": "C to 1 Ru (×2); O to 1 Al and 1 Ru (×2); C to 1 Al and 1 Ru", "top": "C to 1 Ru (×2); O to 1 Al and 1 Ru; C to 1 Al and 2 Ru; O to 1 Al", "after": "C to 1 Ru; O to 1 Al and 1 Ru (×2); C to 1 Al and 2 Ru; C to 2 Ru"}, "top_above_the_minimum_before_it_eV": {"our DFT code": 0.435, "VASP": 0.439, "difference": "0.004 eV, 0.9% of their mean size"}, "top_above_the_minimum_after_it_eV": {"our DFT code": 1.157, "VASP": 1.16, "difference": "0.003 eV, 0.3% of their mean size"}, "run_times": ["r²SCAN+rVV10 single point on a slab in our DFT code, with a search for lower electronic states, 3 runs (78 atoms): 83 to 138 s each on 16 vCPUs (AMD EPYC, Intel Xeon)."]}